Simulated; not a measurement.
{"material": "I-4 Ni₃P(100) on C2/c Li₃TaO₄(001)", "family": "metals on semiconductors and insulators", "design": {"substrate": "Li3TaO4", "film": "Ni3P", "fit": 1}, "method": "One abrupt interface between two stoichiometric slabs in vacuum, at 0 K, with the film strained to the substrate. Indices are on the axes of each space group's standard setting. Each crystal was relaxed beforehand in r²SCAN+rVV10 in VASP. The learned potential PET-MAD ranked its faces and endings, and with D3 chose the arrangement, and but for magnetic metals and some other magnets set the film's thinning and inner displacements and each slab's far face, which DFT holds as they are. r²SCAN+rVV10 in our DFT code (PAW, 480 eV, dipole correction) relaxed up to 6 Å on each side of the interface, and the same atoms of each slab alone, for up to three pairs of endings. The values are those of the pair with the highest work of separation less the cost of its two cuts, which is the potential's less what the bare slabs gain in DFT. Band edges are those of the unstrained bulk crystals in HSE06, plus any spin–orbit shift from r²SCAN in VASP, lined up by the atoms' potentials in each slab's middle, and followed to the interface along any field there.", "check_against_measurements": {"summary": "The barriers were compared with published measurements on 249 pairs, whatever face was measured and with a pair's two barriers related by its measured gap, and were 0.45 eV off for electrons and 0.53 for holes (root mean square), with the largest misses on wide gaps. Their differences between two substrates under one metal beat predicting none, though for electrons only narrowly without the gaps of over 5 eV, but those between two metals on one substrate didn't: they were 0.44 eV off against 0.38, though 70% of those measured at 0.2 eV or more had the right sign. The works were compared with those of 62 pairs, mostly from liquid drops on ceramics or glass and then raised by 28% (the median by which the solid metals' calculated surface energies exceed their liquids' measured surface tensions), and were 0.76 J/m² too high on average, most of all on nitrides, SiC and diamond, and their differences were worse than predicting none (1.04 against 0.54 J/m²). The dipole is unchecked. Where two metals' barriers were calculated to differ by 0.65 eV or more, the measured difference was typically a third of that, so a ranking of metals is the calculation's, and may not hold in real contacts. The 25 electron barriers that were calculated at 0.6 eV or less, with 1.5 eV or more for holes, were 0.5 eV too low on average. About a fifth of the library was added after this comparison: most of its magnets, ordered alloys and semimetals, every crystal of over 24 atoms, and those with Pr, Nd or a noble gas. Eleven electron barriers with those metals, seven of them Cr's, were then 0.77 eV off, or 0.43 without Cr on BN, which was 2.2 eV too low. Three more were stopped unfinished.", "properties": {"electron barrier": {"bar": "missed, with an error in a change of substrate of 0.63 eV, against a bar of 0.40 and 1.31 for predicting no change", "least_change_taken_as_resolved": "0.65 eV"}, "hole barrier": {"bar": "missed, with an error in a change of substrate of 0.80 eV, against a bar of 0.40 and 1.71 for predicting no change", "least_change_taken_as_resolved": "0.8 eV"}}, "failed": {"a barrier's change between two metals on one substrate": "an error of 0.44 eV, against a bar of 0.40 and 0.38 for predicting no change", "work of separation": "an error in a change of 1.04 J/m², against a bar of 0.45 and 0.54 for predicting no change"}}, "known_limit": "Against measurements of liquid metals on crystals with a gap, this method's works of separation did worse than predicting no change. They are those of ideal, clean faces, and can be many times the measured ones, above all on diamond, SiC and nitrides.", "warnings": ["Only those faces of Li₃TaO₄ that have small cells were tried, so it may have one of lower energy.", "Nothing tests how far the two crystals would react in time, or whether this interface could be grown. Other faces, endings or oxygen contents can give very different values."], "substrate": {"formula": "Li3TaO4", "space_group": "C2/c", "lattice_lengths_A": [8.431, 8.459, 9.246], "face": "(001)", "cells_in_the_ending": 1, "outer_planes_before_relaxing": "Li₃TaO₄, Li₃TaO₄ at 2.1 Å", "on_the_relaxed_bare_face": "each element's outermost atom lies at a depth of 0.0 Å for O, 0.2 Å for Li and 0.5 Å for Ta", "hse06_gap_eV": 6.16, "r2scan_rvv10_gap_without_spin_orbit_coupling_eV": 5.12, "spin_orbit_coupling_included": true, "bare_ionisation_energy_eV": 7.65, "bare_electron_affinity_eV": 1.5}, "film": {"formula": "Ni3P", "space_group": "I-4", "lattice_lengths_A": [8.844, 8.844, 4.317], "face": "(100)", "cells_in_the_ending": 1, "outer_planes_before_relaxing": "Ni, NiP at 0.4 Å, Ni at 0.7 Å, NiP at 1.3 Å (the cut goes through a plane of Ni₂, and leaves it partly filled, with Ni)", "on_the_relaxed_bare_face": "each element's outermost atom lies at a depth of 0.0 Å for Ni and 0.2 Å for P", "note": "The lattice lengths are the unstrained crystal's, and the bare levels the strained film's.", "bare_work_function_eV": 4.85}, "fit": "2 cells of Ni₃P(100) on 2 of Li₃TaO₄(001), with [001] along [100], in 71.3 Å² and 256 atoms; the film is strained by −2.4% and −4.4% in the plane and +5.0% along its normal", "values": {"electron_barrier_eV": 2.38, "hole_barrier_eV": 3.78, "work_of_separation_J_per_m2": 1.3, "shortest_distance_across_A": 1.89, "interface_dipole_eV": 0.98}, "standard_errors": {}, "definitions": {"electron_barrier_eV": "The substrate's conduction edge less the Fermi level.", "hole_barrier_eV": "The Fermi level less the substrate's valence edge.", "work_of_separation_J_per_m2": "The energy to part the interface into two relaxed slabs, with the film still strained.", "shortest_distance_across_A": "The shortest distance between an atom of the substrate and one of the film.", "interface_dipole_eV": "How far joining raises the film's levels against the substrate's, from where a common vacuum level puts them."}, "search": ["the learned potential PET-MAD, with D3's dispersion, relaxed 120 placings of 6 pairs of endings, and has a work of separation of 1.51 J/m² for this one", "Li₃TaO₄ ends, before relaxing and in one cell of its face, in Li₃TaO₄, Li₃TaO₄ at 2.1 Å", "Ni₃P ends, before relaxing and in one cell of its face, in Ni, NiP at 0.4 Å, Ni at 0.7 Å, NiP at 1.3 Å (the cut goes through a plane of Ni₂, and leaves it partly filled, with Ni)"], "other_endings": ["in the same DFT with Li₃TaO₄ ending in Li₃TaO₄, Li₃TaO₄ at 2.2 Å, which ranks 0.01 J/m² behind: electron barrier 2.38 eV, hole barrier 3.78 eV, dipole +0.97 eV and work of separation 1.30 J/m², with a bare ionisation energy of 7.66 eV for Li₃TaO₄ and Ni–O nearest across (its joined cell's furthest atom, of Li, moved 0.40 Å)", "in the same DFT with Li₃TaO₄ ending in Li₃TaO₄, Li₃TaO₄ at 2.2 Å and Ni₃P ending in NiP, Ni at 0.4 Å, Ni₂ at 0.8 Å, Ni at 1.2 Å, which ranks 0.08 J/m² behind: electron barrier 2.43 eV, hole barrier 3.73 eV, dipole +0.98 eV and work of separation 1.08 J/m², with a bare ionisation energy of 7.66 eV for Li₃TaO₄, a bare work function of 4.91 eV for Ni₃P and Ni–O nearest across (its joined cell's furthest atom, of O, moved 0.47 Å)", "another pair of endings ties with the first, in this ranking or in the potential's alone, so its values could have come first"], "bonding": "shortest distance across 1.89 Å (Ni–O, the film's atom first); contacts within 1.17 times their covalent radii and 0.7 Å of both atoms' shortest: Ni–O 8.4 per nm² at 1.89–2.17 Å, Ni–Li 2.8 per nm² at 2.58–2.85 Å, Ni–Ta 2.8 per nm² at 2.60–2.97 Å, P–Li 1.4 per nm² at 2.69 Å, P–Ta 1.4 per nm² at 3.13 Å", "structure": {"cell_A": [[5.952, 5.971, 0.0], [-5.991, 5.971, 0.0], [0.0, 0.0, 48.0]], "symbols": "O Li O Ta Li O O Li Li O O Li Ta O Li O O Li O Ta Li O O Li Li O O Li Ta O Li O O Li O Ta Li O O Li Li O O Li Ta O Li O O Li O Ta Li O O Li Li O O Li Ta O Li O O Li O Ta Li O O Li Li O O Li Ta O Li O O Li O Ta Li O O Li Li O O Li Ta O Li O O Li O Ta Li O O Li Li O O Li Ta O Li O O Li O Ta Li O O Li Li O O Li Ta O Li O O Li O Ta Li O O Li Li O O Li Ta O Li O O Li O Ta Li O O Li Li O O Li Ta O Li O Ni Ni P Ni Ni P Ni Ni Ni Ni P Ni Ni P Ni Ni Ni Ni P Ni Ni P Ni Ni Ni Ni P Ni Ni P Ni Ni Ni Ni P Ni Ni P Ni Ni Ni Ni P Ni Ni P Ni Ni Ni Ni P Ni Ni P Ni Ni Ni Ni P Ni Ni P Ni Ni Ni Ni P Ni Ni P Ni Ni Ni Ni P Ni Ni P Ni Ni Ni Ni P Ni Ni P Ni Ni Ni Ni P Ni Ni P Ni Ni", "substrate_atoms": 160, "positions_from_the_learned_potential_A": [[0.97, 1.98, 7.12], [-0.76, 6.8, 7.25], [3.63, 5.46, 7.05], [-3.85, 6.52, 7.54], [-0.91, 10.11, 7.35], [0.8, 5.2, 7.49], [-2.35, 8.18, 7.56], [2.08, 3.59, 7.34], [0.75, 2.28, 9.38], [-3.66, 6.74, 9.43], [-0.83, 9.7, 9.42], [0.45, 5.23, 9.5], [-2.04, 8.28, 9.46], [-0.81, 6.84, 9.54], [3.83, 5.28, 9.67], [2.32, 3.64, 9.59], [-2.37, 8.31, 11.46], [-3.84, 6.73, 11.5], [0.79, 5.15, 11.5], [2.03, 3.72, 11.55], [-0.52, 6.74, 11.55], [0.8, 2.31, 11.62], [3.64, 5.14, 11.66], [-0.79, 9.71, 11.67], [-2.27, 8.23, 13.51], [2.32, 3.82, 13.52], [-0.83, 6.66, 13.56], [0.75, 1.99, 13.61], [3.72, 5.43, 13.62], [-3.68, 6.67, 13.66], [0.73, 5.32, 13.7], [-0.85, 9.81, 13.71], [3.8, 5.13, 15.58], [2.24, 3.65, 15.59], [0.67, 2.3, 15.62], [-0.77, 9.5, 15.67], [-3.76, 6.98, 15.67], [-2.2, 8.27, 15.72], [0.64, 5.15, 15.77], [-0.76, 6.71, 15.77], [3.73, 5.22, 17.63], [-0.69, 9.8, 17.63], [-3.81, 6.66, 17.68], [-2.52, 8.22, 17.72], [0.94, 5.23, 17.73], [2.18, 3.81, 17.78], [0.83, 2.24, 17.81], [-0.66, 6.64, 17.82], [0.63, 5.31, 19.69], [-0.86, 9.71, 19.7], [-2.21, 8.14, 19.74], [-0.97, 6.72, 19.78], [2.48, 3.73, 19.79], [3.77, 5.29, 19.84], [0.66, 2.15, 19.88], [-3.77, 6.73, 19.89], [0.71, 5.24, 21.75], [-0.67, 6.81, 21.75], [2.17, 3.67, 21.8], [3.72, 4.98, 21.84], [0.74, 2.44, 21.83], [-0.71, 9.64, 21.9], [-2.29, 8.3, 21.87], [-3.82, 6.83, 21.93], [0.82, 2.13, 23.79], [-0.8, 6.66, 23.78], [3.64, 5.28, 23.83], [-3.79, 6.5, 23.89], [-0.8, 9.93, 23.9], [0.78, 5.33, 23.94], [-2.33, 8.11, 24.09], [2.22, 3.73, 23.97], [0.76, 2.24, 25.78], [-3.75, 6.77, 25.83], [-0.88, 9.57, 25.89], [0.51, 5.31, 25.92], [-2.22, 8.26, 26.05], [-1.01, 6.73, 26.2], [3.88, 5.18, 25.87], [2.28, 3.61, 25.98], [0.95, 7.95, 7.12], [-0.74, 0.83, 7.25], [-2.34, 5.46, 7.05], [2.13, 6.52, 7.54], [-0.89, 4.14, 7.35], [-5.17, 5.2, 7.49], [3.62, 8.18, 7.56], [2.06, 9.56, 7.34], [0.73, 8.25, 9.38], [2.31, 6.74, 9.43], [-0.81, 3.73, 9.42], [0.43, 11.2, 9.5], [-2.02, 2.31, 9.46], [-0.79, 0.87, 9.54], [-2.14, 5.28, 9.67], [-3.65, 3.64, 9.59], [3.6, 8.31, 11.46], [2.13, 6.73, 11.5], [0.77, 11.12, 11.5], [2.01, 9.7, 11.55], [-0.5, 0.77, 11.55], [0.78, 8.28, 11.62], [-2.33, 5.14, 11.66], [-0.77, 3.74, 11.67], [-2.25, 2.26, 13.51], [-3.65, 3.82, 13.52], [5.14, 6.66, 13.56], [0.73, 7.96, 13.61], [-2.25, 5.43, 13.62], [2.29, 6.67, 13.66], [-5.24, 5.32, 13.7], [-0.83, 3.84, 13.71], [-2.17, 5.13, 15.58], [2.22, 9.62, 15.59], [0.65, 8.27, 15.62], [-0.75, 3.53, 15.67], [2.21, 6.98, 15.67], [-2.18, 2.3, 15.72], [0.62, 11.12, 15.77], [5.21, 6.71, 15.77], [-2.24, 5.22, 17.63], [-0.67, 3.83, 17.63], [2.16, 6.66, 17.68], [3.45, 8.22, 17.72], [-5.04, 5.23, 17.73], [-3.8, 3.81, 17.78], [0.81, 8.21, 17.81], [-0.64, 0.67, 17.82], [0.61, 11.28, 19.69], [-0.84, 3.74, 19.7], [3.76, 8.14, 19.74], [5.0, 6.72, 19.78], [-3.49, 3.73, 19.79], [-2.2, 5.29, 19.84], [0.64, 8.12, 19.88], [2.2, 6.73, 19.89], [0.68, 11.21, 21.75], [-0.65, 0.84, 21.75], [2.15, 9.64, 21.79], [-2.26, 4.98, 21.83], [0.71, 8.42, 21.83], [-0.68, 3.68, 21.9], [-2.24, 2.34, 21.88], [2.15, 6.83, 21.94], [0.79, 8.11, 23.81], [5.2, 6.66, 23.88], [-2.35, 5.28, 23.85], [2.22, 6.54, 23.88], [-0.77, 4.01, 23.88], [-5.19, 5.26, 23.94], [3.62, 8.14, 24.07], [2.21, 9.68, 23.95], [0.68, 8.35, 25.81], [2.3, 6.75, 25.86], [-0.78, 3.69, 25.83], [0.57, 11.14, 26.03], [-2.17, 2.35, 26.04], [5.11, 6.79, 25.96], [-2.3, 5.25, 25.91], [2.24, 9.55, 26.09], [3.73, 7.14, 40.95], [-2.96, 3.52, 40.64], [-0.82, 2.8, 40.64], [-3.95, 7.67, 40.29], [-0.21, 0.91, 39.75], [0.99, 9.84, 40.01], [1.79, 7.73, 39.51], [-3.54, 5.45, 39.14], [3.61, 6.02, 38.78], [-1.94, 2.52, 38.64], [-4.79, 7.03, 38.17], [0.17, 10.99, 38.1], [1.8, 9.33, 37.57], [-2.17, 4.37, 37.56], [-0.67, 1.31, 37.06], [2.77, 6.95, 36.77], [-3.71, 5.74, 36.65], [4.54, 5.12, 36.24], [0.64, 10.38, 35.88], [-2.32, 3.03, 35.82], [-1.72, 5.4, 35.25], [-0.31, 2.39, 35.2], [-5.59, 6.3, 34.8], [4.01, 6.96, 34.43], [-3.78, 4.56, 34.26], [-3.43, 7.05, 33.99], [2.66, 8.55, 33.6], [-1.32, 3.57, 33.53], [0.35, 1.92, 32.92], [5.33, 5.91, 32.85], [-2.15, 5.8, 32.44], [-4.63, 5.4, 32.16], [3.73, 7.26, 32.02], [-2.91, 3.64, 31.62], [-0.83, 2.91, 31.29], [-3.8, 7.47, 31.23], [-0.16, 0.88, 30.64], [1.17, 9.85, 30.51], [1.86, 7.78, 30.22], [-3.5, 5.53, 29.68], [3.71, 5.98, 29.74], [-1.87, 2.45, 29.43], [-4.88, 7.03, 28.83], [0.08, 10.94, 28.97], [1.86, 9.27, 28.19], [-2.2, 4.34, 28.44], [-0.79, 1.02, 27.85], [2.67, 6.74, 27.77], [0.76, 4.15, 40.95], [0.02, 6.51, 40.64], [2.16, 5.78, 40.64], [-0.97, 10.66, 40.29], [2.77, 3.89, 39.75], [-1.98, 6.85, 40.01], [-1.18, 4.75, 39.51], [-0.56, 8.43, 39.14], [0.64, 3.04, 38.78], [1.04, 5.5, 38.64], [-1.81, 10.01, 38.17], [-2.81, 8.0, 38.1], [-1.18, 6.34, 37.57], [0.8, 7.36, 37.56], [2.3, 4.3, 37.06], [-0.21, 3.96, 36.77], [-0.74, 8.72, 36.65], [1.57, 2.13, 36.24], [-2.34, 7.39, 35.88], [0.66, 6.02, 35.82], [1.25, 8.39, 35.25], [2.67, 5.37, 35.2], [-2.61, 9.29, 34.8], [1.04, 3.97, 34.43], [-0.81, 7.55, 34.26], [-0.45, 10.04, 33.99], [-0.32, 5.57, 33.6], [1.66, 6.55, 33.53], [3.32, 4.9, 32.92], [2.36, 2.92, 32.85], [0.83, 8.78, 32.44], [-1.66, 8.39, 32.16], [0.76, 4.28, 32.02], [0.06, 6.63, 31.62], [2.14, 5.89, 31.29], [-0.82, 10.45, 31.26], [2.81, 3.87, 30.63], [-1.82, 6.88, 30.5], [-1.1, 4.81, 30.23], [-0.53, 8.51, 29.68], [0.72, 3.0, 29.71], [1.11, 5.43, 29.41], [-1.9, 10.04, 28.84], [-2.9, 7.97, 28.91], [-1.17, 6.33, 28.21], [0.76, 7.31, 28.42], [2.21, 4.01, 27.82], [-0.34, 3.7, 27.73]], "relaxed_positions_A": [[0.97, 1.98, 7.12], [-0.76, 6.8, 7.25], [3.63, 5.46, 7.05], [-3.85, 6.52, 7.54], [-0.91, 10.11, 7.35], [0.8, 5.2, 7.49], [-2.35, 8.18, 7.56], [2.08, 3.59, 7.34], [0.75, 2.28, 9.38], [-3.66, 6.74, 9.43], [-0.83, 9.7, 9.42], [0.45, 5.23, 9.5], [-2.04, 8.28, 9.46], [-0.81, 6.84, 9.54], [3.83, 5.28, 9.67], [2.32, 3.64, 9.59], [-2.37, 8.31, 11.46], [-3.84, 6.73, 11.5], [0.79, 5.15, 11.5], [2.03, 3.72, 11.55], [-0.52, 6.74, 11.55], [0.8, 2.31, 11.62], [3.64, 5.14, 11.66], [-0.79, 9.71, 11.67], [-2.27, 8.23, 13.51], [2.32, 3.82, 13.52], [-0.83, 6.66, 13.56], [0.75, 1.99, 13.61], [3.72, 5.43, 13.62], [-3.68, 6.67, 13.66], [0.73, 5.32, 13.7], [-0.85, 9.81, 13.71], [3.8, 5.13, 15.58], [2.24, 3.65, 15.59], [0.67, 2.3, 15.62], [-0.77, 9.5, 15.67], [-3.76, 6.98, 15.67], [-2.2, 8.27, 15.72], [0.64, 5.15, 15.77], [-0.76, 6.71, 15.77], [3.73, 5.22, 17.63], [-0.69, 9.8, 17.63], [-3.81, 6.66, 17.68], [-2.52, 8.22, 17.72], [0.94, 5.23, 17.73], [2.18, 3.81, 17.78], [0.83, 2.24, 17.81], [-0.66, 6.64, 17.82], [0.63, 5.31, 19.69], [-0.86, 9.71, 19.7], [-2.21, 8.14, 19.74], [-0.97, 6.72, 19.78], [2.48, 3.73, 19.79], [3.77, 5.29, 19.84], [0.66, 2.15, 19.88], [-3.77, 6.73, 19.89], [0.72, 5.25, 21.78], [-0.68, 6.8, 21.75], [2.16, 3.68, 21.8], [3.73, 4.98, 21.85], [0.74, 2.45, 21.84], [-0.71, 9.64, 21.9], [-2.28, 8.29, 21.92], [-3.83, 6.83, 21.93], [0.81, 2.13, 23.79], [-0.8, 6.67, 23.83], [3.64, 5.28, 23.84], [-3.78, 6.5, 23.9], [-0.8, 9.91, 23.92], [0.79, 5.33, 23.94], [-2.35, 8.1, 24.09], [2.23, 3.72, 23.99], [0.74, 2.22, 25.78], [-3.75, 6.76, 25.83], [-0.89, 9.56, 25.91], [0.53, 5.29, 25.92], [-2.23, 8.26, 26.07], [-1.0, 6.73, 26.17], [3.87, 5.18, 25.88], [2.27, 3.6, 25.99], [0.95, 7.95, 7.12], [-0.74, 0.83, 7.25], [-2.34, 5.46, 7.05], [2.13, 6.52, 7.54], [-0.89, 4.14, 7.35], [-5.17, 5.2, 7.49], [3.62, 8.18, 7.56], [2.06, 9.56, 7.34], [0.73, 8.25, 9.38], [2.31, 6.74, 9.43], [-0.81, 3.73, 9.42], [0.43, 11.2, 9.5], [-2.02, 2.31, 9.46], [-0.79, 0.87, 9.54], [-2.14, 5.28, 9.67], [-3.65, 3.64, 9.59], [3.6, 8.31, 11.46], [2.13, 6.73, 11.5], [0.77, 11.12, 11.5], [2.01, 9.7, 11.55], [-0.5, 0.77, 11.55], [0.78, 8.28, 11.62], [-2.33, 5.14, 11.66], [-0.77, 3.74, 11.67], [-2.25, 2.26, 13.51], [-3.65, 3.82, 13.52], [5.14, 6.66, 13.56], [0.73, 7.96, 13.61], [-2.25, 5.43, 13.62], [2.29, 6.67, 13.66], [-5.24, 5.32, 13.7], [-0.83, 3.84, 13.71], [-2.17, 5.13, 15.58], [2.22, 9.62, 15.59], [0.65, 8.27, 15.62], [-0.75, 3.53, 15.67], [2.21, 6.98, 15.67], [-2.18, 2.3, 15.72], [0.62, 11.12, 15.77], [5.21, 6.71, 15.77], [-2.24, 5.22, 17.63], [-0.67, 3.83, 17.63], [2.16, 6.66, 17.68], [3.45, 8.22, 17.72], [-5.04, 5.23, 17.73], [-3.8, 3.81, 17.78], [0.81, 8.21, 17.81], [-0.64, 0.67, 17.82], [0.61, 11.28, 19.69], [-0.84, 3.74, 19.7], [3.76, 8.14, 19.74], [5.0, 6.72, 19.78], [-3.49, 3.73, 19.79], [-2.2, 5.29, 19.84], [0.64, 8.12, 19.88], [2.2, 6.73, 19.89], [0.68, 11.22, 21.77], [-0.66, 0.83, 21.75], [2.14, 9.64, 21.79], [-2.25, 4.98, 21.84], [0.72, 8.42, 21.85], [-0.68, 3.68, 21.9], [-2.24, 2.33, 21.92], [2.15, 6.83, 21.94], [0.79, 8.12, 23.81], [5.2, 6.67, 23.89], [-2.35, 5.27, 23.85], [2.24, 6.54, 23.9], [-0.77, 3.99, 23.89], [-5.19, 5.26, 23.94], [3.61, 8.14, 24.06], [2.21, 9.67, 23.97], [0.67, 8.34, 25.82], [2.31, 6.74, 25.87], [-0.78, 3.69, 25.85], [0.62, 11.13, 26.04], [-2.17, 2.36, 26.07], [5.1, 6.8, 25.98], [-2.28, 5.25, 25.91], [2.23, 9.55, 26.09], [3.73, 7.13, 41.0], [-2.96, 3.52, 40.69], [-0.82, 2.79, 40.7], [-3.95, 7.67, 40.34], [-0.21, 0.9, 39.8], [0.99, 9.83, 40.06], [1.79, 7.73, 39.56], [-3.54, 5.44, 39.19], [3.61, 6.02, 38.83], [-1.94, 2.51, 38.69], [-4.79, 7.02, 38.23], [0.16, 10.98, 38.15], [1.79, 9.32, 37.62], [-2.18, 4.36, 37.62], [-0.67, 1.31, 37.11], [2.77, 6.94, 36.82], [-3.72, 5.73, 36.71], [4.54, 5.11, 36.3], [0.63, 10.37, 35.94], [-2.32, 3.03, 35.87], [-1.73, 5.4, 35.3], [-0.31, 2.38, 35.25], [-5.59, 6.29, 34.85], [4.01, 6.95, 34.48], [-3.79, 4.55, 34.32], [-3.43, 7.05, 34.04], [2.66, 8.54, 33.65], [-1.32, 3.56, 33.59], [0.35, 1.91, 32.96], [5.33, 5.9, 32.89], [-2.15, 5.8, 32.47], [-4.63, 5.4, 32.2], [3.73, 7.25, 32.07], [-2.91, 3.64, 31.66], [-0.83, 2.9, 31.32], [-3.8, 7.47, 31.27], [-0.16, 0.89, 30.67], [1.17, 9.85, 30.54], [1.87, 7.78, 30.24], [-3.52, 5.54, 29.73], [3.71, 5.99, 29.77], [-1.87, 2.48, 29.44], [-4.88, 7.03, 28.83], [0.07, 10.95, 29.02], [1.87, 9.29, 28.22], [-2.21, 4.38, 28.46], [-0.78, 1.01, 27.88], [2.66, 6.73, 27.79], [0.75, 4.14, 41.0], [0.02, 6.5, 40.69], [2.16, 5.78, 40.7], [-0.98, 10.65, 40.34], [2.76, 3.89, 39.8], [-1.99, 6.85, 40.06], [-1.19, 4.74, 39.56], [-0.56, 8.43, 39.19], [0.64, 3.03, 38.83], [1.04, 5.49, 38.69], [-1.82, 10.01, 38.23], [-2.81, 8.0, 38.15], [-1.18, 6.33, 37.62], [0.8, 7.35, 37.62], [2.3, 4.29, 37.11], [-0.21, 3.96, 36.82], [-0.74, 8.72, 36.71], [1.56, 2.13, 36.3], [-2.34, 7.39, 35.94], [0.65, 6.01, 35.87], [1.25, 8.38, 35.3], [2.67, 5.37, 35.25], [-2.61, 9.28, 34.85], [1.03, 3.97, 34.48], [-0.81, 7.54, 34.32], [-0.46, 10.03, 34.04], [-0.32, 5.56, 33.65], [1.66, 6.55, 33.59], [3.32, 4.89, 32.96], [2.36, 2.91, 32.89], [0.82, 8.78, 32.48], [-1.66, 8.38, 32.2], [0.75, 4.26, 32.06], [0.07, 6.62, 31.66], [2.14, 5.88, 31.33], [-0.82, 10.45, 31.3], [2.81, 3.87, 30.66], [-1.81, 6.88, 30.53], [-1.1, 4.81, 30.24], [-0.54, 8.52, 29.71], [0.72, 3.0, 29.74], [1.12, 5.44, 29.41], [-1.9, 10.06, 28.85], [-2.91, 7.98, 28.95], [-1.15, 6.36, 28.2], [0.77, 7.33, 28.44], [2.2, 3.99, 27.84], [-0.36, 3.72, 27.76]], "largest_force_eV_per_A": 0.02}, "run_times": ["structure search with the learned potential PET-MAD and D3 (256 atoms): 1,812 s on 16 vCPUs (AMD EPYC).", "r²SCAN+rVV10 potentials and edges of a bulk crystal in our DFT code (32 atoms): 25 s on 16 vCPUs (AMD EPYC).", "HSE06 band edges of a bulk crystal in our DFT code (32 atoms): 13 s on 60 vCPUs (AMD EPYC).", "r²SCAN+rVV10 relaxation of a slab in our DFT code, 7 runs (96 to 256 atoms): 88 to 763 s each on 16 vCPUs (AMD EPYC, Intel Xeon).", "r²SCAN+rVV10 single point of a slab in our DFT code, 3 runs (256 atoms): 274 to 324 s each on 60 vCPUs (AMD EPYC, Intel Xeon).", "r²SCAN+rVV10 single point of a slab in our DFT code, 4 runs (96 to 160 atoms): 85 to 189 s each on 16 vCPUs (AMD EPYC)."]}